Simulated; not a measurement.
{"series": "added HBr (9/4 for each (1×1) cell), on bare (001) faces of the class: oxide", "what_changes": "the material, and with it the slab's cell and thickness", "about": "These values are gathered from the members' own records, and the series may have further members that aren't given here. A pair of members is compared in the methods that have both. The methods disagree on it if two put it in opposite orders, each by more than any stated margin, and it's otherwise too close to tell if one is within that margin. Signs are counted likewise. A percentage is null where the mean size is within the margin. Agreement between methods doesn't show that they're right.", "quantities": [{"quantity": "the mean energy of HBr(g) → HBr(surface, split or whole), in eV", "methods_and_checks": ["r²SCAN+rVV10, on the lowest structures that a search on learned potentials and DFT's relaxations found. A mean or a change counts from the starting surface. RPBE, rev-vdW-DF2 and HSE06 are single points on the r²SCAN+rVV10 structures and lattice, and of those only rev-vdW-DF2 has dispersion. The cell keeps the untreated lattice, so a modified layer can be strained. Energies have no zero-point, thermal or spin–orbit terms, and none is a barrier. These values haven't been checked against measurements. The starting surface is a rearranged form, which a search with nothing added found below the surface as it was first made."], "members": [{"member": "a rearranged form of bare monoclinic HfO₂(001), at 8.5 per nm²", "note": "Back bonds broken in the cell: 5. Added atoms that lie beneath a neighbour, other than H on N, O or a halogen: 1. Atoms other than H, N, O, S and halogens that lie over 1.2 Å from the starting places that they best match: 1 Hf (up to 4.5 Å; 1 lifted by over 1.5 Å, and at most 2.5). Still whole: 1 of the 9 HBr. New bonds among the surface's own atoms: 3 Hf–O. These changes count from the rearranged start. Of the back bonds of the surface as it was first made it breaks fewer (4), so some may only undo that rearrangement. Formed, and still on the surface: 1 H₂O (1 bonded to an atom of the surface).", "r²SCAN+rVV10": -1.48, "RPBE": -0.62, "rev-vdW-DF2": -1.26, "HSE06": -1.13}, {"member": "a rearranged form of bare monoclinic ZrO₂(001), at 8.4 per nm²", "note": "Back bonds broken in the cell: 5. Added atoms that lie beneath a neighbour, other than H on N, O or a halogen: 1. Atoms other than H, N, O, S and halogens that lie over 1.2 Å from the starting places that they best match: 1 Zr (up to 4.5 Å; 1 lifted by over 1.5 Å, and at most 2.6). Still whole: 1 of the 9 HBr. New bonds among the surface's own atoms: 3 Zr–O. These changes count from the rearranged start. Of the back bonds of the surface as it was first made it breaks fewer (4), so some may only undo that rearrangement. Formed, and still on the surface: 1 H₂O (1 bonded to an atom of the surface).", "r²SCAN+rVV10": -1.46, "RPBE": -0.6, "rev-vdW-DF2": -1.24, "HSE06": -1.1}], "agreement": {"margin": 0.03, "all methods": {"on_each_member's_sign": {"agree": 2, "disagree": 0}, "on_each_pair's_order": {"agree": 0, "disagree": 0, "too_close_to_tell": 1}}, "RPBE against r²SCAN+rVV10": {"on_each_member's_sign": {"agree": 2, "disagree": 0}, "on_each_pair's_order": {"agree": 0, "disagree": 0, "too_close_to_tell": 1}, "mean_difference": 0.86, "mean_absolute_difference_as_percent_of_the_mean_size": 58.5, "mean_absolute_difference_in_changes_between_members_as_percent_of_their_mean_size": null}, "rev-vdW-DF2 against r²SCAN+rVV10": {"on_each_member's_sign": {"agree": 2, "disagree": 0}, "on_each_pair's_order": {"agree": 0, "disagree": 0, "too_close_to_tell": 1}, "mean_difference": 0.22, "mean_absolute_difference_as_percent_of_the_mean_size": 15.0, "mean_absolute_difference_in_changes_between_members_as_percent_of_their_mean_size": null}, "HSE06 against r²SCAN+rVV10": {"on_each_member's_sign": {"agree": 2, "disagree": 0}, "on_each_pair's_order": {"agree": 0, "disagree": 0, "too_close_to_tell": 1}, "mean_difference": 0.355, "mean_absolute_difference_as_percent_of_the_mean_size": 24.1, "mean_absolute_difference_in_changes_between_members_as_percent_of_their_mean_size": null}}}, {"quantity": "the rise of the vacuum level over the slab's inside, in eV", "methods_and_checks": ["r²SCAN+rVV10, on the lowest structures that a search on learned potentials and DFT's relaxations found. A mean or a change counts from the starting surface. RPBE, rev-vdW-DF2 and HSE06 are single points on the r²SCAN+rVV10 structures and lattice, and of those only rev-vdW-DF2 has dispersion. The cell keeps the untreated lattice, so a modified layer can be strained. Energies have no zero-point, thermal or spin–orbit terms, and none is a barrier. These values haven't been checked against measurements. The starting surface is a rearranged form, which a search with nothing added found below the surface as it was first made. A rebuilt layer's shift of levels depends on the structure that its search ended in, which all the methods share. In 76 such layers a second search moved it by a mean 22% (0.24 eV) in r²SCAN+rVV10, and by up to 2 eV, with a change of sign. It moved 78 plain overlayers' shifts by a mean 4%, and seven of those by 0.05 to 0.5 eV."], "members": [{"member": "a rearranged form of bare monoclinic HfO₂(001), at 8.5 per nm²", "r²SCAN+rVV10": 0.38, "RPBE": 0.42, "rev-vdW-DF2": 0.28, "HSE06": 0.37}, {"member": "a rearranged form of bare monoclinic ZrO₂(001), at 8.4 per nm²", "r²SCAN+rVV10": 0.51, "RPBE": 0.54, "rev-vdW-DF2": 0.4, "HSE06": 0.49}], "agreement": {"margin": 0.03, "all methods": {"on_each_member's_sign": {"agree": 2, "disagree": 0}, "on_each_pair's_order": {"agree": 1, "disagree": 0}}, "RPBE against r²SCAN+rVV10": {"on_each_member's_sign": {"agree": 2, "disagree": 0}, "on_each_pair's_order": {"agree": 1, "disagree": 0}, "mean_difference": 0.035, "mean_absolute_difference_as_percent_of_the_mean_size": 7.9, "mean_absolute_difference_in_changes_between_members_as_percent_of_their_mean_size": 7.7}, "rev-vdW-DF2 against r²SCAN+rVV10": {"on_each_member's_sign": {"agree": 2, "disagree": 0}, "on_each_pair's_order": {"agree": 1, "disagree": 0}, "mean_difference": -0.105, "mean_absolute_difference_as_percent_of_the_mean_size": 23.6, "mean_absolute_difference_in_changes_between_members_as_percent_of_their_mean_size": 7.7}, "HSE06 against r²SCAN+rVV10": {"on_each_member's_sign": {"agree": 2, "disagree": 0}, "on_each_pair's_order": {"agree": 1, "disagree": 0}, "mean_difference": -0.015, "mean_absolute_difference_as_percent_of_the_mean_size": 3.4, "mean_absolute_difference_in_changes_between_members_as_percent_of_their_mean_size": 7.7}}}]}